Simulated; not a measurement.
{"series": "O replaced by S, on a rearranged form of bare monoclinic ZrO₂(001)", "what_changes": "the coverage", "about": "These values are gathered from the members' own records, and the series may have further members that aren't given here. A pair of members is compared in the methods that have both. The methods disagree on it if two put it in opposite orders, each by more than any stated margin, and it's otherwise too close to tell if one is within that margin. Signs are counted likewise. A percentage is null where the mean size is within the margin. Agreement between methods doesn't show that they're right.", "quantities": [{"quantity": "the mean energy of O(surface) + H₂S(g) → S(surface) + H₂O(g), in eV", "methods_and_checks": ["r²SCAN+rVV10, on the lowest structures that a search on learned potentials and DFT's relaxations found. A mean or a change counts from the starting surface. RPBE, rev-vdW-DF2 and HSE06 are single points on the r²SCAN+rVV10 structures and lattice, and of those only rev-vdW-DF2 has dispersion. The cell keeps the untreated lattice, so a modified layer can be strained. Energies have no zero-point, thermal or spin–orbit terms, and none is a barrier. These values haven't been checked against measurements. The starting surface is a rearranged form, which a search with nothing added found below the surface as it was first made."], "members": [{"member": "0.9 per nm², or 1/4 for each (1×1) cell of the unreconstructed face", "note": "The added atoms lie on the surface, and break none of its back bonds.", "r²SCAN+rVV10": -0.37, "RPBE": -0.08, "rev-vdW-DF2": -0.26, "HSE06": -0.25}, {"member": "2.8 per nm², or 3/4 for each (1×1) cell of the unreconstructed face", "note": "The added atoms lie on the surface, and break none of its back bonds. New bonds among the surface's own atoms: 1 Zr–O.", "r²SCAN+rVV10": -0.3, "RPBE": -0.05, "rev-vdW-DF2": -0.2, "HSE06": -0.2}, {"member": "5.6 per nm², or 3/2 for each (1×1) cell of the unreconstructed face", "note": "Back bonds broken in the cell, besides those of the atoms that were exchanged: 2. Added atoms that lie beneath a neighbour: 0. New bonds among the surface's own atoms: 3 Zr–O. These changes count from the rearranged start. Of the back bonds of the surface as it was first made it breaks fewer (none), so some may only undo that rearrangement.", "r²SCAN+rVV10": -0.09, "RPBE": 0.14, "rev-vdW-DF2": -0.02, "HSE06": -0.02}, {"member": "8.4 per nm², or 9/4 for each (1×1) cell of the unreconstructed face", "note": "Back bonds broken in the cell, besides those of the atoms that were exchanged: 2. Added atoms that lie beneath a neighbour: 1. Atoms other than H, N, O, S and halogens that lie over 1.2 Å from the starting places that they best match: 1 Zr (up to 1.4 Å). New bonds among the surface's own atoms: 2 Zr–O. These changes count from the rearranged start. Of the back bonds of the surface as it was first made it breaks fewer (1), so some may only undo that rearrangement.", "r²SCAN+rVV10": 0.18, "RPBE": 0.39, "rev-vdW-DF2": 0.22, "HSE06": 0.23}, {"member": "11.2 per nm², or 3 for each (1×1) cell of the unreconstructed face", "note": "Back bonds broken in the cell, besides those of the atoms that were exchanged: 6. Added atoms that lie beneath a neighbour: 0. Atoms other than H, N, O, S and halogens that lie over 1.2 Å from the starting places that they best match: 3 Zr (up to 2.1 Å). New bonds among the surface's own atoms: 2 Zr–O.", "r²SCAN+rVV10": 0.29, "RPBE": 0.45, "rev-vdW-DF2": 0.3, "HSE06": 0.3}], "agreement": {"margin": 0.03, "all methods": {"on_each_member's_sign": {"agree": 4, "disagree": 1}, "on_each_pair's_order": {"agree": 9, "disagree": 0, "too_close_to_tell": 1}}, "RPBE against r²SCAN+rVV10": {"on_each_member's_sign": {"agree": 4, "disagree": 1}, "on_each_pair's_order": {"agree": 9, "disagree": 0, "too_close_to_tell": 1}, "mean_difference": 0.228, "mean_absolute_difference_as_percent_of_the_mean_size": 92.7, "mean_absolute_difference_in_changes_between_members_as_percent_of_their_mean_size": 16.7}, "rev-vdW-DF2 against r²SCAN+rVV10": {"on_each_member's_sign": {"agree": 4, "disagree": 0, "too_close_to_tell": 1}, "on_each_pair's_order": {"agree": 10, "disagree": 0}, "mean_difference": 0.066, "mean_absolute_difference_as_percent_of_the_mean_size": 26.8, "mean_absolute_difference_in_changes_between_members_as_percent_of_their_mean_size": 14.4}, "HSE06 against r²SCAN+rVV10": {"on_each_member's_sign": {"agree": 4, "disagree": 0, "too_close_to_tell": 1}, "on_each_pair's_order": {"agree": 10, "disagree": 0}, "mean_difference": 0.07, "mean_absolute_difference_as_percent_of_the_mean_size": 28.5, "mean_absolute_difference_in_changes_between_members_as_percent_of_their_mean_size": 15.0}}}, {"quantity": "the rise of the vacuum level over the slab's inside, in eV", "methods_and_checks": [{"for": ["0.9 per nm², or 1/4 for each (1×1) cell of the unreconstructed face", "2.8 per nm², or 3/4 for each (1×1) cell of the unreconstructed face"], "about": "r²SCAN+rVV10, on the lowest structures that a search on learned potentials and DFT's relaxations found. A mean or a change counts from the starting surface. RPBE, rev-vdW-DF2 and HSE06 are single points on the r²SCAN+rVV10 structures and lattice, and of those only rev-vdW-DF2 has dispersion. The cell keeps the untreated lattice, so a modified layer can be strained. Energies have no zero-point, thermal or spin–orbit terms, and none is a barrier. These values haven't been checked against measurements. The starting surface is a rearranged form, which a search with nothing added found below the surface as it was first made."}, {"for": ["5.6 per nm², or 3/2 for each (1×1) cell of the unreconstructed face", "8.4 per nm², or 9/4 for each (1×1) cell of the unreconstructed face", "11.2 per nm², or 3 for each (1×1) cell of the unreconstructed face"], "about": "r²SCAN+rVV10, on the lowest structures that a search on learned potentials and DFT's relaxations found. A mean or a change counts from the starting surface. RPBE, rev-vdW-DF2 and HSE06 are single points on the r²SCAN+rVV10 structures and lattice, and of those only rev-vdW-DF2 has dispersion. The cell keeps the untreated lattice, so a modified layer can be strained. Energies have no zero-point, thermal or spin–orbit terms, and none is a barrier. These values haven't been checked against measurements. The starting surface is a rearranged form, which a search with nothing added found below the surface as it was first made. A rebuilt layer's shift of levels depends on the structure that its search ended in, which all the methods share. In 76 such layers a second search moved it by a mean 22% (0.24 eV) in r²SCAN+rVV10, and by up to 2 eV, with a change of sign. It moved 78 plain overlayers' shifts by a mean 4%, and seven of those by 0.05 to 0.5 eV."}], "members": [{"member": "0.9 per nm², or 1/4 for each (1×1) cell of the unreconstructed face", "r²SCAN+rVV10": 0.11, "RPBE": 0.12, "rev-vdW-DF2": 0.1, "HSE06": 0.1}, {"member": "2.8 per nm², or 3/4 for each (1×1) cell of the unreconstructed face", "r²SCAN+rVV10": 0.54, "RPBE": 0.53, "rev-vdW-DF2": 0.47, "HSE06": 0.52}, {"member": "5.6 per nm², or 3/2 for each (1×1) cell of the unreconstructed face", "r²SCAN+rVV10": 0.93, "RPBE": 0.91, "rev-vdW-DF2": 0.8, "HSE06": 0.92}, {"member": "8.4 per nm², or 9/4 for each (1×1) cell of the unreconstructed face", "r²SCAN+rVV10": 0.96, "RPBE": 0.95, "rev-vdW-DF2": 0.81, "HSE06": 0.94}, {"member": "11.2 per nm², or 3 for each (1×1) cell of the unreconstructed face", "r²SCAN+rVV10": 0.49, "RPBE": 0.51, "rev-vdW-DF2": 0.39, "HSE06": 0.44}], "agreement": {"margin": 0.03, "all methods": {"on_each_member's_sign": {"agree": 5, "disagree": 0}, "on_each_pair's_order": {"agree": 8, "disagree": 0, "too_close_to_tell": 2}}, "RPBE against r²SCAN+rVV10": {"on_each_member's_sign": {"agree": 5, "disagree": 0}, "on_each_pair's_order": {"agree": 8, "disagree": 0, "too_close_to_tell": 2}, "mean_difference": -0.002, "mean_absolute_difference_as_percent_of_the_mean_size": 2.3, "mean_absolute_difference_in_changes_between_members_as_percent_of_their_mean_size": 4.7}, "rev-vdW-DF2 against r²SCAN+rVV10": {"on_each_member's_sign": {"agree": 5, "disagree": 0}, "on_each_pair's_order": {"agree": 9, "disagree": 0, "too_close_to_tell": 1}, "mean_difference": -0.092, "mean_absolute_difference_as_percent_of_the_mean_size": 15.2, "mean_absolute_difference_in_changes_between_members_as_percent_of_their_mean_size": 15.9}, "HSE06 against r²SCAN+rVV10": {"on_each_member's_sign": {"agree": 5, "disagree": 0}, "on_each_pair's_order": {"agree": 9, "disagree": 0, "too_close_to_tell": 1}, "mean_difference": -0.022, "mean_absolute_difference_as_percent_of_the_mean_size": 3.6, "mean_absolute_difference_in_changes_between_members_as_percent_of_their_mean_size": 4.2}}}]}